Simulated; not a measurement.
{"formula": "Y2TeSe", "space_group": "P6_3/mmc", "property": "electric field gradients and quadrupole couplings", "method": {"name": "r²SCAN+rVV10", "program": "dft", "known_error": "In our tests on 74 crystals, 83 quadrupole couplings of various elements lay typically 10% from the measured ones, and within 25% four times in five, though small ones can be far off."}, "notes": ["The gradients are for atoms at rest. Vzz is the tensor's principal value of largest size.", "Spin–orbit coupling is left out, which can move the gradients at and beside Te. In our tests it moved some heavy elements' by next to nothing, and Bi's in Bi₂Se₃ by over half."], "caution": "Some of these results are doubtful; see the notes after them.", "structure": {"cell": {"a": 4.126, "c": 14.186}, "sites": [["Y", "4f", "1/3", "2/3", 0.6082], ["Te", "2c", "1/3", "2/3", 0.25], ["Se", "2a", 0, 0, 0]], "relaxed_in": "r²SCAN+rVV10", "starting_structure": "a guess, made by putting other elements into another crystal's structure, and relaxing or resizing it with learned potentials"}, "values": {"sites": {"Y": {"Vzz_1e21_V_per_m2": -1.12, "asymmetry": 0.0}, "Te": {"Vzz_1e21_V_per_m2": 6.7, "asymmetry": 0.0}, "Se": {"Vzz_1e21_V_per_m2": -0.19, "asymmetry": 0.0, "Vzz_axis": "along c"}}}, "ground_state": {"method": "r²SCAN+rVV10", "program": "dft", "energy_above_hull_meV_per_atom": 0, "magnetic_order": "none"}, "notes_on_the_results": {"notes": ["At Se, a coarser mesh of k-points changes the gradient by 7%.", "By Löwdin's projections, Se's p orbital along the axis of Vzz holds 1.55 electrons, and the two across it 1.53 each on average. These counts move charge from anions to cations, so they compare only between sites with like neighbours, and to about 0.03 electron. In our tests an imbalance of under 0.2 electron followed the gradient poorly.", "At Y and Te, a coarser mesh of k-points may change the gradient by up to a quarter, or by 0.04 × 10²¹ V/m² where it is small.", "The remaining notes are on the crystal's structure and ground state.", "Learned potentials relaxed some other structures of this formula and put them higher, and DFT didn't calculate them, so one may still be lower."]}, "run_times": {"this_property": ["r²SCAN+rVV10 single point with electric field gradients, 2 runs (8 atoms): 12 s (1,280 k-points) and 19 s (2,400 k-points) on 16 vCPUs (Intel Xeon).", "r²SCAN+rVV10 single point (8 atoms, 576 k-points): 31 s on 4 vCPUs (Intel Xeon).", "Together these used 10 vCPU-minutes."]}}